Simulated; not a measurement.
{"formula": "CaAlAtO6", "space_group": "P-31c", "property": "effective masses", "method": {"name": "r²SCAN without spin–orbit coupling or phonons, as the bare bands' conductivity masses, averaged over each edge's carriers at 300 K", "program": "The DFT code and BoltzTraP2 26.3.1"}, "notes": ["A carrier's mass is the harmonic mean over directions.", "The distance to the next band is the least at one k-point, among the states within 0.1 eV of the edge.", "Spin–orbit coupling on its heavy atoms can change the masses markedly.", "Coordinates of k are in the reciprocal axes of the conventional cell.", "The remaining notes are on the crystal's structure and ground state.", "Nearly all the compounds of At from which the hull is built are copies of like elements' compounds, so a missing competing phase is likelier than usual.", "Spin–orbit coupling, left out unless a result names it, is strong in At. In our r²SCAN tests it raised four astatides' formation energies by 0.2 eV per At atom, lowered KAtF₄'s by as much, and narrowed the astatides' gaps by up to 0.9 eV.", "The gap in r²SCAN is typically 20 to 30% too narrow, by our tests."], "caution": "Some of these results are doubtful; see the notes after them.", "values": {"electron_mass_mₑ": 0.75, "electron_masses_by_direction_mₑ": {"in the ab plane": 0.59, "along c": 1.6}, "electron_density_of_states_mass_mₑ": 0.76, "effective_density_of_conduction_states_at_300_K_per_cm3": 1.7e+19, "conduction_bottom_at": "Γ", "distance_to_the_next_conduction_band_eV": 0.13, "hole_mass_mₑ": 8.4, "hole_masses_by_direction_mₑ": {"in the ab plane": 11, "along c": 5.5}, "hole_density_of_states_mass_mₑ": 19, "effective_density_of_valence_states_at_300_K_per_cm3": 2.1e+21, "valence_top_at": "near k = (0.33, 0.29, 0.5)", "distance_to_the_next_valence_band_eV": 0.0}, "structure": {"cell": {"a": 5.135, "c": 10.161}, "sites": [["Ca", "2b", 0, 0, 0], ["Al", "2c", "1/3", "2/3", 0.25], ["At", "2d", "2/3", "1/3", 0.25], ["O", "12i", 0.0118, 0.377, 0.1431]], "relaxed_in": "r²SCAN", "starting_structure": "a guess, made by putting other elements into another crystal's structure, with its cell estimated from like compounds, by learned potentials and a fit to DFT's volumes"}, "ground_state": {"method": "r²SCAN", "program": "dft", "energy_above_hull_meV_per_atom": 63, "magnetic_order": "none"}, "notes_on_the_results": {"on_the_method": {"known_error": "We have no test on bands as narrow as its holes', whose masses depend strongly on the functional, and whose real carriers often hop as small polarons, while in our tests the electrons' masses of 12 semiconductors were 8% off HSE06's."}}, "run_times": {"this_property": ["r²SCAN single point with band energies, 2 runs (18 atoms, 48 k-points): 13 s (bands at 1 k-point) and 28 s (bands at 35 k-points) on 4 vCPUs (Intel Xeon).", "r²SCAN single point with band energies, 4 runs (18 atoms, 48 k-points): from 25 s to 45 s (both of those: bands at 320 k-points) on 16 vCPUs (Intel Xeon), summing to 2.2 min.", "BoltzTraP2, band interpolation and Boltzmann transport (18 atoms, 9 bands, 466 irreducible k-points): 6 s on 4 vCPUs (Intel Xeon).", "Together these used 39 vCPU-minutes."]}}